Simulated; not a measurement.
{"series": "Single impacts of Ar on Mo(110), with half a layer of O in threefold hollows (2×1), along the normal, aimed at a point 0.1 Å from the highest atom, which is O", "what_changes": "the impact's energy", "about": "These values are gathered from the members' own records, and the series may have further members that aren't given here. A pair of members is compared in the methods that have both. The methods disagree on it if two put it in opposite orders, each by more than any stated margin, and it's otherwise too close to tell if one is within that margin. Signs are counted likewise. A percentage is null where the mean size is within the margin. Agreement between methods doesn't show that they're right.", "quantities": [{"quantity": "the share of its energy that the projectile takes away, in %", "methods_and_checks": ["Each value is from one trajectory of a neutral atom into a slab at rest, by Born–Oppenheimer dynamics in VASP in the functional that is named. It hasn't been checked against measurements. The periodic cells are small, which can change what leaves and the damage. Such cells were tested against much larger ones with Ar, on a learned potential. Where either cell lost an atom off its top, both lost as many in about 70%. The counts of broken bonds differed by 28% of their mean. Bonds are judged by distance."], "members": [{"member": "15 eV", "note": "In r²SCAN: The Ar is reflected, and keeps 1.80 eV (12.0% of its energy). Nothing else leaves within 314 fs. No bond is left broken or new.", "r²SCAN": 12.0}, {"member": "25 eV", "note": "In r²SCAN: The Ar is reflected, and keeps 1.53 eV (6.1% of its energy). Nothing else leaves within 380 fs. Once relaxed, atoms of the slab that have moved by over 1 Å: 2 O (the deepest began 1.1 Å above the host's top). The furthest move is 2.54 Å. Bonds between its remaining atoms that are broken: 3 Mo–O. New ones: 3 Mo–O (2.06 to 2.13 Å).", "r²SCAN": 6.1}, {"member": "35 eV", "note": "In r²SCAN: The Ar is reflected, and keeps 2.53 eV (7.2% of its energy). Nothing else leaves within 351 fs. Once relaxed, atoms of the slab that have moved by over 1 Å: 2 O (the deepest began 1.1 Å above the host's top). The furthest move is 3.16 Å. Bonds between its remaining atoms that are broken: 3 Mo–O and 1 Mo–Mo. New ones: 6 Mo–O (2.11 to 2.39 Å).", "r²SCAN": 7.2}, {"member": "50 eV", "note": "In r²SCAN: The Ar is reflected, and keeps 1.64 eV (3.3% of its energy). Nothing else leaves within 672 fs. Once relaxed, atoms of the slab that have moved by over 1 Å: 2 Mo and 3 O (the deepest began 0.1 Å beneath the host's top), of which 2 took a like atom's place. The furthest move is 5.21 Å. Bonds between its remaining atoms that are broken: 10 Mo–Mo and 8 Mo–O. New ones: 12 Mo–O and 10 Mo–Mo (1.96 to 3.19 Å).", "r²SCAN": 3.3}]}, {"quantity": "the projectile's greatest depth beneath the host's highest atom, in Å", "methods_and_checks": ["Each value is from one trajectory of a neutral atom into a slab at rest, by Born–Oppenheimer dynamics in VASP in the functional that is named. It hasn't been checked against measurements."], "members": [{"member": "15 eV", "r²SCAN": -1.86}, {"member": "25 eV", "r²SCAN": -1.56}, {"member": "35 eV", "r²SCAN": -1.35}, {"member": "50 eV", "r²SCAN": -1.13}]}, {"quantity": "the greatest kinetic energy of any of the slab's atoms, in eV", "methods_and_checks": ["Each value is from one trajectory of a neutral atom into a slab at rest, by Born–Oppenheimer dynamics in VASP in the functional that is named. It hasn't been checked against measurements."], "members": [{"member": "15 eV", "r²SCAN": 6.19}, {"member": "25 eV", "r²SCAN": 14.13}, {"member": "35 eV", "r²SCAN": 21.45}, {"member": "50 eV", "r²SCAN": 32.95}]}, {"quantity": "the potential energy at the step with the greatest force on the projectile, in eV", "methods_and_checks": ["Single points in VASP on structures from one r²SCAN trajectory for each member, counted from the slab at rest and the projectile far away. All the methods share those structures, and what an impact leaves is partly chance, so their agreement doesn't make a jump between members a trend. No such energy has been checked against a measurement."], "members": [{"member": "15 eV", "r²SCAN": 6.95, "r²SCAN+rVV10": 6.77, "PBEsol": 6.42, "RPBE": 7.45}, {"member": "25 eV", "r²SCAN": 11.5, "r²SCAN+rVV10": 11.29, "PBEsol": 10.69, "RPBE": 12.01}, {"member": "35 eV", "r²SCAN": 16.58, "r²SCAN+rVV10": 16.35, "PBEsol": 15.51, "RPBE": 17.13}, {"member": "50 eV", "r²SCAN": 19.9, "r²SCAN+rVV10": 19.68, "PBEsol": 18.93, "RPBE": 20.54}], "agreement": {"margin": 0.2, "all methods": {"on_each_member's_sign": {"agree": 4, "disagree": 0}, "on_each_pair's_order": {"agree": 6, "disagree": 0}}, "r²SCAN+rVV10 against r²SCAN": {"on_each_member's_sign": {"agree": 4, "disagree": 0}, "on_each_pair's_order": {"agree": 6, "disagree": 0}, "mean_difference": -0.21, "mean_absolute_difference_as_percent_of_the_mean_size": 1.5, "mean_absolute_difference_in_changes_between_members_as_percent_of_their_mean_size": 0.4}, "PBEsol against r²SCAN": {"on_each_member's_sign": {"agree": 4, "disagree": 0}, "on_each_pair's_order": {"agree": 6, "disagree": 0}, "mean_difference": -0.845, "mean_absolute_difference_as_percent_of_the_mean_size": 6.2, "mean_absolute_difference_in_changes_between_members_as_percent_of_their_mean_size": 4.1}, "RPBE against r²SCAN": {"on_each_member's_sign": {"agree": 4, "disagree": 0}, "on_each_pair's_order": {"agree": 6, "disagree": 0}, "mean_difference": 0.55, "mean_absolute_difference_as_percent_of_the_mean_size": 4.0, "mean_absolute_difference_in_changes_between_members_as_percent_of_their_mean_size": 1.0}}}, {"quantity": "the lasting energy of the relaxed slab and of all that left it, in eV", "methods_and_checks": ["Single points in VASP on structures from one r²SCAN trajectory for each member, counted from the slab at rest and the projectile far away. All the methods share those structures, and what an impact leaves is partly chance, so their agreement doesn't make a jump between members a trend. No such energy has been checked against a measurement. The periodic cells are small, which can change what leaves and the damage. Such cells were tested against much larger ones with Ar, on a learned potential. Where either cell lost an atom off its top, both lost as many in about 70%. The counts of broken bonds differed by 28% of their mean. Bonds are judged by distance."], "members": [{"member": "15 eV", "note": "No bond is left broken or new."}, {"member": "25 eV", "note": "One k-point couples the damage to its periodic images, so each method's value includes +0.19 eV, by which a shifted 2×2 mesh changes r²SCAN's on the same structures.", "r²SCAN": 0.44, "r²SCAN+rVV10": 0.45, "PBEsol": 0.39, "RPBE": 0.38}, {"member": "35 eV", "note": "One k-point couples the damage to its periodic images, so each method's value includes +0.09 eV, by which a shifted 2×2 mesh changes r²SCAN's on the same structures.", "r²SCAN": 3.15, "r²SCAN+rVV10": 3.16, "PBEsol": 3.2, "RPBE": 3.19}, {"member": "50 eV", "note": "One k-point couples the damage to its periodic images, so each method's value includes +0.28 eV, by which a shifted 2×2 mesh changes r²SCAN's on the same structures.", "r²SCAN": 4.06, "r²SCAN+rVV10": 4.06, "PBEsol": 3.91, "RPBE": 4.08}], "agreement": {"margin": 0.3, "all methods": {"on_each_member's_sign": {"agree": 3, "disagree": 0}, "on_each_pair's_order": {"agree": 3, "disagree": 0}}, "r²SCAN+rVV10 against r²SCAN": {"on_each_member's_sign": {"agree": 3, "disagree": 0}, "on_each_pair's_order": {"agree": 3, "disagree": 0}, "mean_difference": 0.00667, "mean_absolute_difference_as_percent_of_the_mean_size": 0.3, "mean_absolute_difference_in_changes_between_members_as_percent_of_their_mean_size": 0.3}, "PBEsol against r²SCAN": {"on_each_member's_sign": {"agree": 3, "disagree": 0}, "on_each_pair's_order": {"agree": 3, "disagree": 0}, "mean_difference": -0.05, "mean_absolute_difference_as_percent_of_the_mean_size": 3.3, "mean_absolute_difference_in_changes_between_members_as_percent_of_their_mean_size": 5.5}, "RPBE against r²SCAN": {"on_each_member's_sign": {"agree": 3, "disagree": 0}, "on_each_pair's_order": {"agree": 3, "disagree": 0}, "mean_difference": 0.0, "mean_absolute_difference_as_percent_of_the_mean_size": 1.6, "mean_absolute_difference_in_changes_between_members_as_percent_of_their_mean_size": 2.8}}}]}